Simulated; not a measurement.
{"what": "One O atom of 5 eV hits a rearranged form of bare β-Si₃N₄(0001), along the normal, as an ion from a plasma would", "aimed_at": "a point 0.1 Å from the highest Si atom", "series": "Other records change one of the energy, the projectile, the angle, the aim and the surface.", "method": "Born–Oppenheimer dynamics on r²SCAN forces from plane-wave PAW DFT in VASP, at a cutoff of 400 eV, with the PAW files Si_GW, N_GW_new, H_GW and O_GW_new, the Γ point, Gaussian smearing of 0.08 eV and no dipole correction. Our script moved the atoms by velocity Verlet, with a varying time step. The slab was relaxed in r²SCAN, to forces of 0.02 eV/Å, and starts at rest, with no thermal or zero-point motion. The O arrives as a neutral atom with 5 eV far from the surface, and stands for an ion that has been neutralised on its way in. It starts spin-polarised, and the total spin is free to change. A lower spin is tried as it nears an atom, and is taken once it's the lower state, with the difference going into the projectile's motion. The atoms at the slab's back are on weak springs, with friction and a mass of at least 16 daltons, so that they take up the shock as a deep solid would. Atoms over 4.9 Å to the side of the first contact have a weaker friction, which takes up what would have spread sideways, unless the projectile has touched them or they're off their sites. Spin-polarised states are tried as atoms come loose. They're also tried every 70 steps while a bond is broken. If a trial's state is lower, and the atom or group that gains the moment is loose, that gets the difference back as motion, having been pulled back by too high a state. Otherwise the difference is lost. Whatever comes clear of the slab is taken out of the cell, and its energy is corrected for the rest of its way by calculating it and the slab apart. The run ends 60 fs after the last atom had 1 eV or was on its way out, or at a limit of time or steps. It goes on for up to 510 fs after the hardest collision while a halogen, or a projectile heavier than He, is driven in and most of the energy is potential, since it may then rebound. If a bond has changed, an atom other than H is over 2 Å from its place, or the slab has gained or lost an atom, it's then relaxed with its back held, which is a sudden quench.", "surface": "The slab was cut from the bulk crystal, with five atomic planes. Its lowest layers are held at the bulk's places, and their cut bonds are capped with H. Its top was annealed with the learned potential PET-MAD-S 1.6, and r²SCAN+rVV10 then chose among several forms. This is the cleaved face, whose threefold Si and twofold N atoms have states in the gap. The crystal's own narrow channels run straight through the slab, to its held back. All that, and any count in its name, describes the surface as it was first made. A further search with nothing added, on learned potentials and then in DFT, found a rearranged form, which is the start here. Its energy against the first, in eV a cell, is -1.51 in r²SCAN+rVV10, -1.93 in RPBE and -1.71 in rev-vdW-DF2. Back bonds broken: 3 Si–N. New ones: 9 Si–N. Pairs of tetrahedra that share an edge, which may be unusually reactive: 9, against 0 at first. A real surface needn't have this form. The cell is Si₄₅N₆₀H₁₈, over 150 Å², and 7.5 Å thick. Here only 60 atoms count as its back, and the rest are free.", "known_errors": "This is one trajectory, and no yield or mean. The first collision changes smoothly with the aim and the energy, but what leaves and what damage stays can change wholly with a shift of a few tenths of an Å, as a real surface's vibrations would bring. The surface is undamaged, where one under a plasma is soon disordered. The electrons stay in their ground state, so an ion's neutralisation energy and any heating of the electrons are left out. Along the part of its path that lies no more than 1 Å outside the slab, Lindhard and Scharff's formula puts the projectile's loss to them at 0.4 eV (7% of its energy), which is only a rough guide for so slow an atom, and ignores the slab's gap, which should lessen it. A real atom needs spin–orbit coupling to change its total spin, and so may well keep it through a collision in which this one loses it. The usual cells' sizes and frictions were tested with the learned potential NEP89 and a ZBL repulsion, on 780 impacts of Ar at 25 to 75 eV on 13 surfaces, against cells of about 800 to 1,500 atoms, which for the amorphous ones were wider but no deeper. The projectile's fate was the same in 97%, and the energy that it kept differed by a mean 0.4% of the impact's. Where either cell lost an atom off its top, both lost as many in about 70%. The counts of broken bonds differed by 28% of their mean. This sort of impact hasn't been checked against measurements.", "doubts": ["Some of these results are doubtful; see the notes after them."], "depths": "Depths count down from the host's top, which is the highest atom of its own elements in the slab at rest, outside any loose molecule, and are negative above that. Bonds are judged by distance.", "first_atoms_near_the_line_of_flight_in_r²SCAN": [{"atom": "Si", "depth_Å": 0.61, "off_the_line_by_Å": 0.1, "bonded_to": "4 N", "its_shortest_bond_Å": 1.68, "Bader_charge_e": 3.01}, {"atom": "N", "depth_Å": 0.0, "off_the_line_by_Å": 1.66, "bonded_to": "2 Si", "its_shortest_bond_Å": 1.63, "Bader_charge_e": -2.14}, {"atom": "N", "depth_Å": 0.46, "off_the_line_by_Å": 1.78, "bonded_to": "3 Si", "its_shortest_bond_Å": 1.74, "Bader_charge_e": -2.22}, {"atom": "N", "depth_Å": 0.78, "off_the_line_by_Å": 1.71, "bonded_to": "3 Si", "its_shortest_bond_Å": 1.73, "Bader_charge_e": -2.25}], "outcome_in_r²SCAN": "The O stays, and once relaxed lies 0.7 Å above the host's top, bonded to 1 Si and 1 N (1.51 to 1.63 Å). Nothing leaves within 240 fs. Once relaxed, atoms of the slab that have moved by over 1 Å: none. The furthest move is 0.60 Å. Bonds between its remaining atoms that are broken: 1 Si–N. New ones: none.", "the_trajectory_in_r²SCAN": {"fs": 240, "steps": 109, "the_projectile's_greatest_depth_Å": -0.56, "its_closest_approaches_Å": {"N": 1.34, "Si": 1.28}, "falls_to_a_lower_electronic_state": ["0.13 eV at 24 fs, to a lower spin, of which 0.13 went back into motion", "0.01 eV at 42 fs, of which 0.01 went back into motion"], "greatest_kinetic_energy_of_one_of_the_slab's_atoms_eV": {"Si": {"in_the_trajectory": 3.38, "from_a_head-on_collision_of_two_free_atoms": 4.62}, "N": {"in_the_trajectory": 1.13, "from_a_head-on_collision_of_two_free_atoms": 4.98}}, "where_the_energy_is_at_the_end_eV": {"the_motion_of_all_that_left": 0.0, "the_motion_of_all_that_stayed": 2.83, "potential_energy": -1.03, "taken_up_by_friction": 3.48, "lost_in_changes_of_electronic_state": 0.0, "lost_by_the_total's_error": -0.28}, "some_steps": {"columns": ["fs", "the projectile's depth, Å", "its kinetic energy, eV", "its nearest atom, Å", "the slab's kinetic energy, eV", "the potential energy, eV"], "rows": [[1.1, -2.81, 5.11, "N 3.27", 0.0, -0.11], [9.1, -2.18, 5.27, "N 2.74", 0.0, -0.28], [16.9, -1.55, 5.72, "Si 2.14", 0.05, -0.79], [24.5, -0.92, 4.68, "Si 1.46", 0.25, 0.0], [28.3, -0.71, 0.48, "Si 1.28", 1.19, 3.4], [40.3, -1.01, 1.62, "N 1.93", 2.09, 1.38], [54.3, -1.05, 1.92, "N 1.65", 1.99, 1.18], [71.3, -0.81, 0.7, "N 1.49", 3.15, 1.14], [102.8, -0.56, 0.18, "Si 1.54", 3.01, 1.49], [124.3, -0.63, 1.23, "N 1.63", 2.64, 0.54], [186.3, -0.72, 0.07, "N 1.54", 2.91, 0.26], [228.4, -0.78, 0.15, "N 1.38", 2.65, -0.71]]}}, "the_hardest_collision": {"about": "The step with the greatest force on the projectile, before anything had left. Its potential energy counts from the slab at rest and the projectile far away, and is a single point in each method on r²SCAN's structures.", "fs": 28.3, "depth_Å": -0.71, "nearest_atom": "Si", "distance_Å": 1.28, "r²SCAN_force_eV_per_Å": 34.0, "the_projectile's_kinetic_energy_eV": 0.48, "potential_energy_eV": {"r²SCAN": 3.4, "r²SCAN+rVV10": 3.33, "PBEsol": 2.74, "RPBE": 3.75}, "the_methods'_spread": "1.01 eV, which is 20% of the impact's energy", "potential_energy_in_tests_eV": {"r²SCAN with more k-points": 3.4}}, "afterwards": {"about": "The slab was relaxed in r²SCAN to forces of 0.04 eV/Å, which can leave a few tenths of an eV of strain. The lasting energy is that of this slab over the untouched slab's and the free projectile's. The other methods' are single points on r²SCAN's structures.", "lasting_energy_eV (negative is downhill)": {"r²SCAN": -3.53, "r²SCAN+rVV10": -3.61, "PBEsol": -4.17, "RPBE": -3.34}, "methods_on_its_sign": "they agree", "the_projectile's_place": "-0.97 0.15 0.66"}, "starting_structure": {"about": "36 atoms at and beneath the first contact, relaxed in r²SCAN. All places are in Cartesian Å, with x and y from the aim, and z from the host's top. The line of flight crosses x = y = 0 at z = -0.61.", "cell": [[-6.579, 11.395, 0.0], [-13.158, 0.0, 0.0], [0.0, 0.0, 21.5]], "r²SCAN_gap_on_these_k-points_eV": 3.24, "atoms": ["N -1.66 -0.15 0.00", "N 1.42 1.08 -0.46", "N -2.75 2.45 -0.53", "N 3.83 -1.34 -0.53", "Si -0.09 -0.03 -0.61", "Si -2.83 0.76 -0.66", "Si 3.75 -3.03 -0.66", "N 1.02 -1.37 -0.78", "Si 2.49 -0.23 -0.90", "N -0.08 3.37 -1.71", "N -0.08 -4.23 -1.71", "Si 0.83 -2.71 -1.86", "Si 0.83 4.89 -1.86", "N -4.08 0.49 -1.88", "N 2.50 -3.31 -1.88", "N 2.50 4.29 -1.88", "Si -1.80 3.04 -1.93", "Si 4.78 -0.76 -1.93", "Si -1.80 -4.55 -1.93", "Si 0.87 1.90 -1.94", "N 3.69 0.58 -1.99", "N -2.89 -3.22 -1.99", "N -0.31 0.67 -2.19", "N 0.24 -1.99 -3.36", "Si -3.06 -2.25 -3.39", "N 1.83 1.86 -3.40", "Si 3.52 1.55 -3.39", "N -2.30 2.14 -3.40", "N -2.26 -0.73 -3.42", "Si -0.58 -0.43 -3.44", "Si -3.27 0.68 -3.44", "Si 3.31 -3.12 -3.44", "N -0.09 0.39 -4.86", "Si 0.93 1.79 -4.86", "Si 0.56 -2.84 -4.86", "N -0.11 3.16 -4.86"]}, "notes_on_the_results": {"doubts": ["The total energy rose by up to 0.28 eV (6% of the impact's energy)."]}, "run_times": ["r²SCAN relaxation in VASP (123 atoms): 603 s on 32 vCPUs (Intel Xeon).", "single points of a free atom or molecule in VASP, in several spin states (r²SCAN) (1 atoms): 85 s on 16 vCPUs (AMD EPYC).", "a leg of a r²SCAN trajectory in VASP (124 atoms): 6,326 s on 32 vCPUs (Intel Xeon).", "single points in VASP (r²SCAN, r²SCAN+rVV10, PBEsol, RPBE), 3 runs (123 to 124 atoms): 233 to 284 s each on 32 vCPUs (AMD EPYC).", "single points of a free atom or molecule in VASP, in several spin states (r²SCAN, r²SCAN+rVV10, PBEsol, RPBE) (1 atoms): 234 s on 16 vCPUs (AMD EPYC).", "r²SCAN relaxation in VASP, after an impact (124 atoms): 854 s on 32 vCPUs (Intel Xeon).", "r²SCAN single point in VASP, with Bader's charges by critic2 (123 atoms): 191 s on 32 vCPUs (Intel Xeon).", "single point in VASP (r²SCAN), 2 runs (123 to 124 atoms): 275 to 325 s each on 32 vCPUs (AMD EPYC, Intel Xeon)."]}